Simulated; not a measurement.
{"material": "amorphous Si₄₄La₃₇Ti₁₀Al₉ oxide", "family": "silicate, aluminate and oxynitride glasses", "design": {"Al": 9, "Mg": 0, "Sr": 0, "La": 37, "Y": 0, "Sc": 0, "Ta": 0, "Ti": 10, "nitrogen": 0}, "nominal_atomic_percent": {"Si": 15.88, "La": 13.36, "Ti": 3.61, "Al": 3.25, "O": 63.9}, "method": "One small cell of this glass, which a learned potential quenched from the melt. r²SCAN in the DFT code relaxed the atoms without spin, in a cell whose volume the potential had set, and HSE06 was run on the result. A gap lies between a cell's highest filled and lowest empty levels at Γ, so tail and defect states count. The formation energy is from the elements' crystals and O₂ and N₂ molecules, with no correction. The quench is many orders of magnitude faster than any real melt's, and the glass has no hydrogen or pores, so a deposited film may be denser or lighter. This composition may crystallise or unmix when it is really melted.", "check_against_measurements": "None of these values has been checked against measurements.", "atoms_in_the_cell": {"Al": 3, "La": 11, "O": 51, "Si": 12, "Ti": 3}, "shows_crystalline_order": false, "formation_energy_ev_per_atom": -3.309, "r2scan_gap_ev": 3.677, "hse06_gap_ev": 4.97, "relaxation": {"converged": true, "steps": 8, "energy_change_ev": -0.122, "largest_force_left_ev_per_angstrom": 0.026}, "structure_from_the_learned_potential": {"cubic_cell_side_angstrom": 10.499, "positions_angstrom": {"Al": [[2.678, 3.296, 10.138], [2.701, 10.474, 2.678], [5.925, 5.02, 7.238]], "La": [[7.676, 4.706, 4.469], [1.464, 10.419, 8.836], [7.017, 4.418, 0.742], [3.45, 7.391, 7.897], [0.066, 3.197, 1.989], [0.434, 0.678, 4.88], [7.297, 0.725, 2.648], [5.983, 10.458, 9.247], [6.496, 8.398, 5.681], [10.31, 7.214, 6.86], [10.001, 7.2, 0.117]], "O": [[7.371, 6.987, 0.193], [6.952, 2.085, 8.745], [5.893, 7.991, 8.531], [2.192, 6.834, 5.673], [6.182, 6.167, 5.947], [8.361, 3.789, 2.491], [4.498, 3.297, 5.79], [9.249, 1.376, 1.119], [1.131, 4.944, 3.899], [6.492, 6.068, 2.583], [0.431, 7.896, 3.736], [5.246, 8.547, 0.966], [6.59, 8.976, 3.341], [6.607, 5.473, 8.808], [3.16, 6.478, 2.61], [2.569, 9.263, 1.447], [4.147, 5.081, 7.613], [7.367, 9.952, 7.344], [10.053, 9.854, 6.811], [10.226, 2.873, 4.48], [1.409, 1.156, 2.864], [9.291, 3.462, 8.299], [8.546, 7.392, 8.459], [8.646, 7.633, 4.952], [7.111, 3.785, 6.739], [8.666, 1.616, 6.694], [3.16, 2.644, 8.57], [10.357, 9.553, 0.137], [4.394, 0.498, 2.372], [0.339, 5.639, 8.707], [4.14, 2.862, 3.249], [9.764, 5.136, 5.728], [2.333, 0.487, 6.589], [6.523, 2.387, 4.213], [4.627, 0.833, 5.165], [1.101, 5.874, 1.169], [3.177, 7.201, 0.027], [3.132, 2.083, 0.782], [9.281, 4.689, 0.103], [5.825, 2.32, 1.179], [8.736, 7.8, 2.235], [1.393, 8.294, 8.31], [7.632, 10.05, 0.372], [1.551, 3.729, 6.269], [9.281, 0.531, 8.981], [2.671, 9.761, 4.313], [3.703, 9.576, 9.57], [4.256, 9.105, 6.418], [0.909, 3.307, 9.99], [3.391, 4.695, 0.424], [9.192, 9.984, 3.768]], "Si": [[7.082, 7.027, 9.075], [8.805, 0.159, 7.438], [7.956, 2.765, 7.682], [9.339, 8.35, 3.652], [4.359, 2.028, 1.828], [3.713, 8.707, 0.482], [10.23, 4.284, 9.327], [9.143, 0.128, 0.096], [4.963, 2.325, 4.582], [2.709, 6.006, 1.095], [3.46, 10.282, 5.64], [0.422, 4.17, 5.172]], "Ti": [[1.846, 6.675, 3.948], [3.216, 3.601, 7.05], [6.717, 7.721, 1.956]]}}, "structure_relaxed_by_dft": {"cubic_cell_side_angstrom": 10.499, "positions_angstrom": {"Al": [[2.684, 3.302, 10.128], [2.705, 10.457, 2.647], [5.927, 5.029, 7.255]], "La": [[7.668, 4.806, 4.487], [1.435, 10.407, 8.788], [7.036, 4.435, 0.746], [3.47, 7.383, 7.902], [0.084, 3.248, 1.987], [0.47, 0.628, 4.835], [7.291, 0.724, 2.655], [5.97, 10.463, 9.297], [6.5, 8.438, 5.715], [10.302, 7.185, 6.834], [9.998, 7.22, 0.118]], "O": [[7.395, 7.008, 0.172], [6.93, 2.114, 8.754], [5.892, 7.995, 8.527], [2.183, 6.796, 5.658], [6.139, 6.203, 5.985], [8.389, 3.881, 2.518], [4.49, 3.219, 5.816], [9.235, 1.394, 1.159], [1.134, 4.928, 3.883], [6.462, 6.112, 2.548], [0.392, 7.86, 3.829], [5.257, 8.593, 0.919], [6.587, 8.968, 3.32], [6.58, 5.473, 8.836], [3.179, 6.474, 2.625], [2.558, 9.224, 1.442], [4.141, 5.06, 7.616], [7.394, 9.961, 7.421], [10.072, 9.88, 6.867], [10.285, 2.84, 4.453], [1.398, 1.125, 2.814], [9.254, 3.501, 8.321], [8.523, 7.356, 8.395], [8.57, 7.535, 4.922], [7.109, 3.814, 6.741], [8.654, 1.632, 6.709], [3.15, 2.647, 8.555], [10.372, 9.592, 0.136], [4.402, 0.471, 2.326], [0.372, 5.635, 8.689], [4.122, 2.81, 3.26], [9.769, 5.098, 5.72], [2.365, 0.503, 6.566], [6.529, 2.397, 4.214], [4.674, 0.768, 5.115], [1.098, 5.92, 1.211], [3.201, 7.187, 0.019], [3.15, 2.093, 0.771], [9.316, 4.709, 0.112], [5.841, 2.324, 1.207], [8.747, 7.768, 2.231], [1.398, 8.272, 8.294], [7.662, 10.057, 0.377], [1.552, 3.736, 6.274], [9.301, 0.618, 9.009], [2.66, 9.78, 4.302], [3.67, 9.569, 9.552], [4.235, 9.072, 6.401], [0.906, 3.309, 9.984], [3.347, 4.703, 0.435], [9.163, 9.924, 3.811]], "Si": [[7.078, 7.024, 9.059], [8.821, 0.196, 7.477], [7.938, 2.779, 7.689], [9.305, 8.297, 3.67], [4.369, 2.011, 1.825], [3.711, 8.701, 0.467], [10.238, 4.295, 9.324], [9.162, 0.163, 0.11], [4.97, 2.292, 4.577], [2.705, 6.026, 1.115], [3.472, 10.269, 5.626], [0.433, 4.144, 5.157]], "Ti": [[1.833, 6.658, 3.935], [3.211, 3.597, 7.037], [6.723, 7.752, 1.933]]}}, "run_times": ["a learned potential's quench at 7 K/ps in LAMMPS, 4 melts to a run, 4 runs (396 to 399 atoms): 2,480 to 4,207 s each on 4 vCPUs (AMD EPYC, Intel Xeon).", "a learned potential's quench of 6 small cells in LAMMPS (83 atoms): 191 s on 4 vCPUs (AMD EPYC).", "r²SCAN relaxation, 6 runs (78 to 83 atoms): 35 to 73 s each on 16 vCPUs (AMD EPYC).", "r²SCAN single point, 6 runs (78 to 83 atoms): 7 to 13 s each on 16 vCPUs (AMD EPYC, Intel Xeon).", "HSE06 single point, 6 runs (78 to 83 atoms): 22 to 25 s each on 16 vCPUs (AMD EPYC)."]}